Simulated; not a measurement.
{"property": "nucleation of a metal on a surface: a small cluster, flat against heaped", "metal": "Ag", "atoms": 5, "substrate": "bare cubic TaN(100), distorted", "series": ["Ag clusters on bare cubic TaN(100), distorted, by the number of atoms", "Clusters of 5 atoms on bare cubic TaN(100), distorted, by the metal", "Clusters of 5 Ag atoms, by the substrate"], "slab": "The slab was cut from the bulk crystal, with 3 atomic layers. The lowest is held at the bulk's places. Its cell has 96 atoms. Real cubic TaN has vacancies. This perfect, thin slab distorts, which in r²SCAN+rVV10 lifts one top N in four and lowers the energy by about 0.17 eV for each top Ta. That pattern is this cell's, not a measured one, and another functional or an adsorbate can change it. ", "method": "Plane-wave PAW DFT, with a dipole correction, a 3×3 k-mesh and 0.15 eV of Gaussian smearing, from which the energies are extrapolated to none. PBEsol (cutoff 510 eV) chose the structures. r²SCAN+rVV10 (510 eV) and RPBE (510 eV) relaxed those again wherever they give a value, with no wider search. All are on r²SCAN+rVV10's lattice. In the DFT code each final energy had a search for lower electronic states with collinear spins, which doesn't try every magnetic order. There is no spin–orbit, zero-point or thermal term, and no vibrations were calculated. The free atom is in each method's lowest state, which needn't be the real atom's.", "search": "The learned potentials PET-MAD-S v1.6.0 and PET-OMat-S v1.0.0 (with D3) and a third one relaxed 470 random, grown and altered starts, and any that split or came within 4.3 Å of its periodic image was dropped. PBEsol at 450 eV on a 2×2 k-mesh shifted off Γ began to relax 20 of their low structures, and went on with 8, of which 4 had the full settings. A potential also chose some of the relaxations' steps, but every structure here ends on DFT's own forces (at most 0.06 eV/Å, or 0.08 in the other relaxed methods).", "definitions": "A cluster is heaped if an atom sits on top of others, or stands over 1.2 Å above one and clearly further from the slab, so an upright one counts. Any other is called flat, and can be tilted, puckered or even three-dimensional. Either may be a saddle. One under which a bond of the slab has parted counts apart, as reacted. Reactions, alloying and defects weren't searched for. But for their difference, the energies are of the lower of flat and heaped, and a positive binding is a gain.", "known_errors": "This method missed our own marks against measurements. In r²SCAN+rVV10, dimers' binding on metals had a median error of 47% (0.09 eV; always guessing the measured median gives 34%), too strong in 6 of 14, with the right sign in 10 of 11 changes over 0.1 eV. Lone atoms' binding, nearly all on metals, had a median error of 26% (0.53 eV; always guessing the measured median gives 15%), too strong in 21 of 26, with the right sign in 48 of 62 changes over 0.1 eV. Whether the flat cluster of six is the lower gave the observed wetting in 50 of 59 pairs, and wrongly said 'wets' in 9 and 'does not wet' in 0, while guessing that metals alone are wetted gets 50. No nitride, silica or passivated face was among these. A search of twice the effort from another seed, on 25 random pairs of this sort, ended over 0.1 eV lower for 8 of 129 structures and as much higher for 1 (by at most 1.2 eV, or 11% of that one's binding against free atoms). It found 6 forms that the first hadn't, and missed 3. With a denser mesh (and a metal one layer thicker) or a wider sheet, the binding per atom of 12 clusters of four against free atoms moved by at most 0.09 eV (2%). Heaped less flat moved by at most 0.11 eV (10% of its mean size), but for one case whose new search missed the lowest heap, by 2.0 eV.", "doubts": ["Some of these results are doubtful; see the notes after them."], "energies_eV": {"heaped less flat, for the whole cluster (positive if flat is lower)": {"PBEsol": 0.33, "r²SCAN+rVV10": 0.45, "RPBE": 0.2}, "binding per atom, against lone adatoms": {"PBEsol": 0.46, "r²SCAN+rVV10": 0.44, "RPBE": 0.23}, "binding of the last atom, against a lone adatom": {"PBEsol": 0.6, "r²SCAN+rVV10": 0.62, "RPBE": 0.38}, "energy per atom over the bulk metal": {"PBEsol": 0.69, "r²SCAN+rVV10": 0.71, "RPBE": 0.47}, "binding per atom, against free atoms": {"PBEsol": 2.4, "r²SCAN+rVV10": 2.46, "RPBE": 1.55}, "binding against two clusters, of 3 and 2 atoms": {"PBEsol": 0.98, "r²SCAN+rVV10": 1.03, "RPBE": 0.5}}, "agreement_on_the_sign": {"heaped less flat, for the whole cluster (positive if flat is lower)": "all 3 methods agree", "binding per atom, against lone adatoms": "all 3 methods agree"}, "structures_in_PBEsol": {"surface_cell_ang": [[12.41, 0.0], [0.0, 12.41]], "flat": {"shape": "planar", "raised_atoms": 0, "distances_between_neighbours_ang": [2.67, 2.72, 2.73, 2.74, 2.74, 2.76], "each_atom's_nearest_in_the_slab_ang": ["N 2.83, Ta 2.94, N 2.98, Ta 3.04", "N 2.53, Ta 2.89", "N 2.65, Ta 2.90, Ta 2.96", "N 2.54", "Ta 2.89, N 2.91, N 3.00, Ta 3.00"], "heights_over_the_clean_slab's_highest_atom_but_H_ang": [2.19, 2.05, 2.06, 2.09, 2.22], "largest_move_of_a_slab_atom_but_H_ang": 0.4, "bader_charge_e": -0.82, "atoms'_Hirshfeld_moments_muB": [0.0, 0.0, 0.0, 0.0, 0.0], "moment_of_the_cell_muB": 0.0, "work_function_eV": 3.9, "binding_within_the_cluster_lifted_off_and_frozen_eV": 6.35, "binding_of_that_frozen_cluster_to_the_slab_eV": 5.64, "distance_to_its_periodic_image_ang": 5.0, "atoms_from_its_middle_ang": ["Ag -1.39 1.02 0.07", "Ag -0.02 3.37 -0.07", "Ag 0.14 -4.02 -0.06", "Ag -0.07 -1.37 -0.04", "Ag 1.34 1.00 0.10"], "nearest_slab_atoms_ang": ["N 0.12 4.26 -2.43", "N 0.13 -1.98 -2.49", "N 0.09 -5.15 -2.46", "N -3.04 1.12 -2.22", "Ta 1.75 -0.34 -2.43", "Ta -1.55 2.73 -2.44", "Ta 1.74 -3.61 -2.45", "N 0.07 1.12 -2.52", "Ta -1.54 -0.50 -2.44", "Ta -1.52 -3.46 -2.44", "N 3.33 1.12 -2.15", "Ta 1.75 2.57 -2.43"]}, "heaped": {"shape": "three-dimensional", "raised_atoms": 1, "distances_between_neighbours_ang": [2.68, 2.73, 2.73, 2.73, 2.74, 2.74, 2.76, 2.76], "each_atom's_nearest_in_the_slab_ang": ["N 2.71, Ta 2.90, Ta 3.03", "N 4.42", "N 2.43", "N 2.71, Ta 2.90, Ta 3.04", "N 2.70, Ta 2.96, Ta 2.96"], "heights_over_the_clean_slab's_highest_atom_but_H_ang": [2.13, 4.06, 2.13, 2.13, 2.26], "largest_move_of_a_slab_atom_but_H_ang": 0.14, "bader_charge_e": -0.5, "atoms'_Hirshfeld_moments_muB": [0.0, 0.0, 0.0, 0.0, 0.0], "moment_of_the_cell_muB": 0.0, "work_function_eV": 3.82, "binding_within_the_cluster_lifted_off_and_frozen_eV": 6.6, "binding_of_that_frozen_cluster_to_the_slab_eV": 5.05, "distance_to_its_periodic_image_ang": 8.5, "atoms_from_its_middle_ang": ["Ag 0.03 -1.93 -0.41", "Ag -0.08 0.00 1.52", "Ag -1.94 0.00 -0.41", "Ag 0.03 1.93 -0.41", "Ag 1.97 0.00 -0.28"], "nearest_slab_atoms_ang": ["N -2.96 0.00 -2.62", "N 3.37 0.00 -2.59", "N 0.17 3.15 -2.83", "N 0.17 -3.16 -2.83", "Ta -1.47 1.63 -2.88", "Ta -1.47 -1.64 -2.88", "Ta 1.77 1.47 -2.85", "Ta 1.77 -1.47 -2.85", "N 0.12 0.00 -2.90"]}}, "lone_adatom": {"binding_against_the_free_atom_eV": {"PBEsol": 1.93, "r²SCAN+rVV10": 2.02, "RPBE": 1.32}, "in_PBEsol": {"each_atom's_nearest_in_the_slab_ang": ["Ta 2.86, Ta 2.87, N 2.88, N 2.93"], "heights_over_the_clean_slab's_highest_atom_but_H_ang": [2.14], "largest_move_of_a_slab_atom_but_H_ang": 0.17, "bader_charge_e": -0.31, "atoms'_Hirshfeld_moments_muB": [0.0], "moment_of_the_cell_muB": 0.0, "work_function_eV": 3.51}}, "free_atom's_unpaired_electrons": {"PBEsol": 1.0, "r²SCAN+rVV10": 1.0, "RPBE": 1.0}, "bulk_metal_cohesive_energy_eV": {"PBEsol": 3.09, "r²SCAN+rVV10": 3.17, "RPBE": 2.02}, "clean_slab_in_PBEsol": {"work_function_eV": 3.39}, "other_runs": "Those of the lone adatom, the clean slab and the other references are in this pair's record of two atoms, and each smaller cluster's in its own.", "notes_on_the_results": {"doubts": ["With 5 Ag a learned potential gave a lower structure that came too near its periodic image, such as an endless chain, so a larger cell may hold a lower and longer shape.", "The clean slab is magnetic in r²SCAN+rVV10, which may be an artefact, and the energies there include whatever of that magnetism the metal quenches."]}, "run_times": ["relaxations with a learned potential, and not DFT, 5 runs (101 atoms): 1 to 32 s each on one shared H100.", "search for a cluster's structures on the learned potential PET-MAD-S v1.6.0 (101 atoms): 344 s on 8 vCPUs (AMD EPYC).", "search for a cluster's structures on the learned potential PET-OMat-S v1.0.0 (101 atoms): 306 s on 8 vCPUs (AMD EPYC).", "PBEsol points of a first look at a cluster, in the DFT code, 8 runs (101 atoms): 96 to 303 s each on 8 vCPUs (AMD EPYC, AMD EPYC 9755, Intel Xeon).", "PBEsol points of a first look at a cluster (first steps chosen on PET-MAD-S v1.6.0, corrected to them), in the DFT code, 5 runs (101 atoms): 130 to 405 s each on 8 vCPUs (AMD EPYC, Intel Xeon).", "PBEsol points of a first look at a cluster (first steps chosen on PET-OMat-S v1.0.0, corrected to them), in the DFT code, 7 runs (101 atoms): 114 to 155 s each on 8 vCPUs (AMD EPYC, Intel Xeon).", "PBEsol points that relax a cluster, in the DFT code, 3 runs (101 atoms): 140 to 426 s each on 8 vCPUs (AMD EPYC).", "PBEsol points that relax a cluster (first steps chosen on PET-OMat-S v1.0.0, corrected to them), in the DFT code, 3 runs (101 atoms): 101 to 246 s each on 8 vCPUs (AMD EPYC, Intel Xeon).", "PBEsol points that relax a cluster (first steps chosen on PET-MAD-S v1.6.0, corrected to them), in the DFT code (101 atoms): 521 s on 8 vCPUs (Intel Xeon).", "PBEsol points that relax a cluster, with the search for lower states, in the DFT code, 3 runs (101 atoms): 564 to 1,319 s each on 32 vCPUs (AMD EPYC, AMD EPYC 9755).", "PBEsol points that relax a cluster, with the search for lower states (first steps chosen on PET-MAD-S v1.6.0, corrected to them), in the DFT code (101 atoms): 849 s on 32 vCPUs (Intel Xeon).", "r²SCAN+rVV10 points that relax a cluster, with the search for lower states, in the DFT code (101 atoms): 6,777 s on 32 vCPUs (AMD EPYC 9755).", "RPBE points that relax a cluster, with the search for lower states, in the DFT code (101 atoms): 3,724 s on 32 vCPUs (Intel Xeon).", "PBEsol single points of a cluster lifted off its slab, with the search for lower states, in the DFT code, 2 runs (5 atoms): 21 to 32 s each on 8 vCPUs (AMD EPYC).", "r²SCAN+rVV10 points that relax a cluster, with the search for lower states (first steps chosen on PET-MAD-S v1.6.0, corrected to them), in the DFT code (101 atoms): 5,216 s on 32 vCPUs (AMD EPYC 9755).", "RPBE points that relax a cluster, with the search for lower states (first steps chosen on PET-MAD-S v1.6.0, corrected to them), in the DFT code (101 atoms): 2,856 s on 32 vCPUs (Intel Xeon)."]}